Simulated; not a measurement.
{"material": "P4/mbm YB₄(100) on P-3m1 SrMg₂Sb₂(0001)", "family": "metals on semiconductors and insulators", "design": {"substrate": "SrMg2Sb2", "film": "YB4", "fit": 1}, "method": "One abrupt interface between two stoichiometric slabs in vacuum, at 0 K, with the film strained to the substrate. Indices are on the axes of each space group's standard setting. Each crystal was relaxed beforehand in r²SCAN+rVV10 in VASP. The learned potential PET-MAD ranked its faces and endings, and with D3 chose the arrangement, and but for magnetic metals and some other magnets set the film's thinning and inner displacements and each slab's far face, which DFT holds as they are. r²SCAN+rVV10 in our DFT code (PAW, 480 eV, dipole correction) relaxed up to 6 Å on each side of the interface, and the same atoms of each slab alone, for up to three pairs of endings. The values are those of the pair with the highest work of separation less the cost of its two cuts, which is the potential's less what the bare slabs gain in DFT. Band edges are those of the unstrained bulk crystals in HSE06, plus any spin–orbit shift from r²SCAN in VASP, lined up by the atoms' potentials in each slab's middle, and followed to the interface along any field there.", "check_against_measurements": {"summary": "The barriers were compared with published measurements on 249 pairs, whatever face was measured and with a pair's two barriers related by its measured gap, and were 0.45 eV off for electrons and 0.53 for holes (root mean square), with the largest misses on wide gaps. Their differences between two substrates under one metal beat predicting none, though for electrons only narrowly without the gaps of over 5 eV, but those between two metals on one substrate didn't: they were 0.44 eV off against 0.38, though 70% of those measured at 0.2 eV or more had the right sign. The works were compared with those of 62 pairs, mostly from liquid drops on ceramics or glass and then raised by 28% (the median by which the solid metals' calculated surface energies exceed their liquids' measured surface tensions), and were 0.76 J/m² too high on average, most of all on nitrides, SiC and diamond, and their differences were worse than predicting none (1.04 against 0.54 J/m²). The dipole is unchecked. Where two metals' barriers were calculated to differ by 0.65 eV or more, the measured difference was typically a third of that, so a ranking of metals is the calculation's, and may not hold in real contacts. The 25 electron barriers that were calculated at 0.6 eV or less, with 1.5 eV or more for holes, were 0.5 eV too low on average. About a fifth of the library was added after this comparison: most of its magnets, ordered alloys and semimetals, every crystal of over 24 atoms, and those with Pr, Nd or a noble gas. Eleven electron barriers with those metals, seven of them Cr's, were then 0.77 eV off, or 0.43 without Cr on BN, which was 2.2 eV too low. Three more were stopped unfinished.", "properties": {"electron barrier": {"bar": "missed, with an error in a change of substrate of 0.63 eV, against a bar of 0.40 and 1.31 for predicting no change", "least_change_taken_as_resolved": "0.65 eV"}, "hole barrier": {"bar": "missed, with an error in a change of substrate of 0.80 eV, against a bar of 0.40 and 1.71 for predicting no change", "least_change_taken_as_resolved": "0.8 eV"}}, "failed": {"a barrier's change between two metals on one substrate": "an error of 0.44 eV, against a bar of 0.40 and 0.38 for predicting no change", "work of separation": "an error in a change of 1.04 J/m², against a bar of 0.45 and 0.54 for predicting no change"}}, "known_limit": "Against measurements of liquid metals on crystals with a gap, this method's works of separation did worse than predicting no change. They are those of ideal, clean faces, and can be many times the measured ones, above all on diamond, SiC and nitrides.", "warnings": ["Nothing tests how far the two crystals would react in time, or whether this interface could be grown. Other faces, endings or oxygen contents can give very different values."], "substrate": {"formula": "SrMg2Sb2", "space_group": "P-3m1", "lattice_lengths_A": [4.714, 4.714, 7.824], "face": "(0001)", "cells_in_the_ending": 1, "outer_planes_before_relaxing": "Mg, Sb at 0.9 Å, Sr at 2.9 Å", "on_the_relaxed_bare_face": "each element's outermost atom lies at a depth of 0.0 Å for Mg, 0.6 Å for Sb and 2.7 Å for Sr", "hse06_gap_eV": 1.29, "r2scan_rvv10_gap_without_spin_orbit_coupling_eV": 1.3, "spin_orbit_coupling_included": true, "bare_ionisation_energy_eV": 4.08, "bare_electron_affinity_eV": 2.78}, "film": {"formula": "YB4", "space_group": "P4/mbm", "lattice_lengths_A": [7.096, 7.096, 4.013], "face": "(100)", "cells_in_the_ending": 1, "outer_planes_before_relaxing": "YB, B at 0.7 Å, B₃ at 1.2 Å, B at 1.6 Å", "on_the_relaxed_bare_face": "each element's outermost atom lies at a depth of 0.0 Å for B and 0.0 Å for Y", "note": "The lattice lengths are the unstrained crystal's, and the bare levels the strained film's.", "bare_work_function_eV": 3.75}, "fit": "2 cells of YB₄(100) on 3 of SrMg₂Sb₂(0001), with [01-1] along [1-100], in 57.7 Å² and 125 atoms; the film is strained by +1.7% and −0.4% in the plane and −0.2% along its normal", "values": {"electron_barrier_eV": 0.76, "hole_barrier_eV": 0.53, "work_of_separation_J_per_m2": 1.61, "shortest_distance_across_A": 2.27, "interface_dipole_eV": 0.2}, "standard_errors": {}, "definitions": {"electron_barrier_eV": "The substrate's conduction edge less the Fermi level.", "hole_barrier_eV": "The Fermi level less the substrate's valence edge.", "work_of_separation_J_per_m2": "The energy to part the interface into two relaxed slabs, with the film still strained.", "shortest_distance_across_A": "The shortest distance between an atom of the substrate and one of the film.", "interface_dipole_eV": "How far joining raises the film's levels against the substrate's, from where a common vacuum level puts them."}, "search": ["the learned potential PET-MAD, with D3's dispersion, relaxed 32 placings, and has a work of separation of 1.72 J/m² for this one", "SrMg₂Sb₂ ends, before relaxing and in one cell of its face, in Mg, Sb at 0.9 Å, Sr at 2.9 Å", "YB₄ ends, before relaxing and in one cell of its face, in YB, B at 0.7 Å, B₃ at 1.2 Å, B at 1.6 Å"], "other_endings": [], "bonding": "shortest distance across 2.27 Å (B–Mg, the film's atom first); contacts within 1.17 times their covalent radii and 0.7 Å of both atoms' shortest: B–Mg 8.7 per nm² at 2.27–2.63 Å, B–Sb 1.7 per nm² at 2.41 Å, Y–Sb 3.5 per nm² at 3.08–3.15 Å", "structure": {"cell_A": [[0.0, 8.164, 0.0], [-7.07, -4.082, 0.0], [0.0, 0.0, 50.4]], "symbols": "Mg Sb Sr Sb Mg Mg Sb Sr Sb Mg Mg Sb Sr Sb Mg Mg Sb Sr Sb Mg Mg Sb Sr Sb Mg Mg Sb Sr Sb Mg Mg Sb Sr Sb Mg Mg Sb Sr Sb Mg Mg Sb Sr Sb Mg Y B B B B B B B B Y Y B B B B B B B B Y Y B B B B B B B B Y Y B B B B B B B B Y Y B B B B B B B B Y Y B B B B B B B B Y Y B B B B B B B B Y Y B B B B B B B B Y", "substrate_atoms": 45, "positions_from_the_learned_potential_A": [[-2.36, 1.36, 7.1], [-4.72, 2.72, 7.66], [-4.71, 0.0, 9.77], [-2.36, 1.36, 11.76], [-4.71, 2.72, 12.65], [-2.36, 1.36, 14.66], [-4.71, 2.72, 15.55], [-4.71, 0.0, 17.57], [-2.36, 1.36, 19.58], [-4.71, 2.72, 20.48], [-2.36, 1.36, 22.48], [-4.71, 2.72, 23.38], [-4.72, -0.07, 25.38], [-2.28, 1.43, 27.05], [-4.62, 2.55, 28.03], [-4.72, -2.72, 7.1], [-0.0, 2.72, 7.66], [-7.07, -4.08, 9.77], [-4.71, -2.72, 11.76], [-0.0, 2.72, 12.65], [-4.71, -2.72, 14.66], [-0.0, 2.72, 15.55], [0.0, 0.0, 17.57], [-4.71, -2.72, 19.58], [-0.0, 2.72, 20.48], [-4.71, -2.72, 22.48], [-0.0, 2.72, 23.38], [-7.06, -4.06, 25.35], [-4.72, 5.43, 27.39], [-0.04, 2.17, 28.8], [-0.0, 5.45, 7.1], [-2.36, -1.36, 7.66], [-2.35, 4.08, 9.77], [-7.07, 1.36, 11.76], [-2.36, 6.8, 12.65], [-7.07, 1.36, 14.66], [-2.36, 6.8, 15.55], [-2.36, 4.08, 17.57], [-7.07, 1.36, 19.58], [-2.36, 6.8, 20.48], [-7.07, 1.36, 22.48], [-2.36, 6.8, 23.38], [-2.37, 4.14, 25.38], [-0.34, 5.17, 27.95], [-2.76, -0.75, 28.53], [-1.69, 1.86, 43.27], [-2.57, -0.7, 43.3], [-0.92, 4.61, 42.5], [-1.76, 6.05, 42.47], [-1.32, -0.46, 42.13], [-3.41, -1.67, 42.13], [-2.99, 0.02, 41.73], [-3.82, 1.47, 41.45], [-2.24, -1.28, 40.84], [-6.56, 2.13, 40.83], [-1.21, 1.03, 39.82], [-3.99, 1.76, 39.76], [-2.04, 6.55, 39.16], [-1.21, 5.1, 38.79], [-5.18, 1.37, 38.54], [-3.07, 2.59, 38.54], [-3.5, 0.91, 38.26], [-2.65, -0.54, 37.92], [-0.72, 4.24, 37.29], [-7.02, 2.92, 37.25], [-1.71, 1.9, 36.28], [-2.48, -0.86, 36.24], [-0.89, 4.56, 35.61], [-1.73, 6.01, 35.27], [-1.3, -0.47, 34.99], [-3.41, -1.69, 34.99], [-2.97, -0.01, 34.73], [-3.8, 1.44, 34.38], [-2.21, 6.84, 33.76], [-6.51, 2.05, 33.74], [-1.27, 1.07, 32.69], [-3.98, 1.77, 32.72], [-2.06, 6.56, 32.06], [-1.21, 5.11, 31.7], [-5.17, 1.39, 31.47], [-3.07, 2.59, 31.4], [-3.53, 0.93, 31.1], [-2.71, -0.57, 30.9], [-0.64, 4.31, 30.17], [-6.97, 2.98, 30.34], [-5.23, -0.18, 43.27], [-6.11, -2.74, 43.3], [-4.46, 2.57, 42.5], [-5.29, 4.01, 42.47], [-4.85, -2.5, 42.13], [-6.95, -3.71, 42.13], [-6.52, -2.02, 41.73], [-0.29, 3.51, 41.45], [-5.77, -3.32, 40.84], [-3.03, 4.17, 40.83], [-4.75, -1.01, 39.82], [-0.46, 3.8, 39.76], [-5.57, 4.51, 39.16], [-4.74, 3.06, 38.79], [-1.64, 3.42, 38.54], [-6.6, 0.55, 38.54], [-7.03, -1.13, 38.26], [-6.19, -2.58, 37.92], [-4.25, 2.2, 37.29], [-3.48, 4.96, 37.25], [-5.25, -0.15, 36.28], [-6.02, -2.9, 36.24], [-4.42, 2.52, 35.61], [-5.26, 3.97, 35.27], [-4.84, -2.51, 35.0], [-6.94, -3.73, 34.99], [-6.51, -2.05, 34.72], [-0.3, 3.48, 34.35], [-5.75, 4.82, 33.78], [-2.97, 4.1, 33.7], [-4.76, -0.96, 32.68], [-0.48, 3.81, 32.65], [-5.58, 4.54, 32.1], [-4.74, 3.07, 31.83], [-1.64, 3.43, 31.35], [-6.59, 0.57, 31.45], [-7.02, -1.11, 31.11], [-6.27, -2.61, 30.97], [-4.34, 2.33, 30.28], [-3.58, 4.91, 30.25]], "relaxed_positions_A": [[-2.36, 1.36, 7.1], [-4.72, 2.72, 7.66], [-4.71, 0.0, 9.77], [-2.36, 1.36, 11.76], [-4.71, 2.72, 12.65], [-2.36, 1.36, 14.66], [-4.71, 2.72, 15.55], [-4.71, 0.0, 17.57], [-2.36, 1.36, 19.58], [-4.71, 2.72, 20.48], [-2.36, 1.36, 22.48], [-4.71, 2.72, 23.38], [-4.72, -0.07, 25.37], [-2.27, 1.43, 27.09], [-4.64, 2.54, 28.04], [-4.72, -2.72, 7.1], [-0.0, 2.72, 7.66], [-7.07, -4.08, 9.77], [-4.71, -2.72, 11.76], [0.0, 2.72, 12.65], [-4.71, -2.72, 14.66], [0.0, 2.72, 15.55], [0.0, 0.0, 17.57], [-4.71, -2.72, 19.58], [0.0, 2.72, 20.48], [-4.71, -2.72, 22.48], [0.0, 2.72, 23.38], [-7.06, -4.06, 25.36], [-4.73, 5.42, 27.37], [-0.02, 2.18, 28.81], [-0.0, 5.45, 7.1], [-2.36, -1.36, 7.66], [-2.35, 4.08, 9.77], [-7.07, 1.36, 11.76], [-2.36, 6.8, 12.65], [-7.07, 1.36, 14.66], [-2.36, 6.8, 15.55], [-2.36, 4.08, 17.57], [-7.07, 1.36, 19.58], [-2.36, 6.8, 20.48], [-7.07, 1.36, 22.48], [-2.36, 6.8, 23.38], [-2.37, 4.13, 25.38], [-0.37, 5.19, 27.96], [-2.78, -0.79, 28.53], [-1.7, 1.87, 43.29], [-2.58, -0.69, 43.32], [-0.93, 4.62, 42.53], [-1.76, 6.06, 42.5], [-1.32, -0.44, 42.16], [-3.42, -1.65, 42.15], [-2.99, 0.03, 41.76], [-3.83, 1.48, 41.48], [-2.24, -1.27, 40.86], [-6.57, 2.15, 40.86], [-1.22, 1.05, 39.85], [-4.0, 1.77, 39.79], [-2.04, 6.56, 39.19], [-1.21, 5.11, 38.82], [-5.18, 1.39, 38.57], [-3.07, 2.61, 38.57], [-3.5, 0.92, 38.29], [-2.66, -0.53, 37.95], [-0.72, 4.26, 37.32], [-7.02, 2.93, 37.28], [-1.72, 1.91, 36.31], [-2.49, -0.84, 36.27], [-0.89, 4.58, 35.64], [-1.73, 6.02, 35.3], [-1.31, -0.46, 35.02], [-3.41, -1.67, 35.02], [-2.98, 0.01, 34.76], [-3.8, 1.46, 34.4], [-2.22, 6.84, 33.78], [-6.52, 2.08, 33.76], [-1.26, 1.08, 32.71], [-3.97, 1.78, 32.72], [-2.08, 6.56, 32.09], [-1.22, 5.13, 31.7], [-5.15, 1.4, 31.48], [-3.06, 2.58, 31.4], [-3.51, 0.91, 31.11], [-2.7, -0.57, 30.9], [-0.62, 4.34, 30.2], [-6.97, 3.0, 30.34], [-5.23, -0.17, 43.29], [-6.11, -2.73, 43.32], [-4.46, 2.58, 42.53], [-5.3, 4.02, 42.5], [-4.85, -2.48, 42.16], [-6.95, -3.7, 42.15], [-6.53, -2.01, 41.76], [-0.29, 3.52, 41.48], [-5.78, -3.31, 40.86], [-3.03, 4.19, 40.86], [-4.75, -0.99, 39.85], [-0.46, 3.82, 39.79], [-5.58, 4.52, 39.19], [-4.75, 3.07, 38.82], [-1.64, 3.43, 38.57], [-6.61, 0.57, 38.57], [-7.04, -1.12, 38.29], [-6.19, -2.57, 37.95], [-4.26, 2.22, 37.32], [-3.49, 4.97, 37.28], [-5.25, -0.13, 36.31], [-6.02, -2.89, 36.27], [-4.43, 2.54, 35.64], [-5.27, 3.99, 35.3], [-4.85, -2.49, 35.03], [-6.94, -3.71, 35.01], [-6.52, -2.03, 34.74], [-0.31, 3.5, 34.37], [-5.75, 4.82, 33.8], [-3.01, 4.13, 33.74], [-4.76, -0.95, 32.71], [-0.49, 3.83, 32.67], [-5.56, 4.52, 32.14], [-4.72, 3.07, 31.81], [-1.63, 3.44, 31.36], [-6.6, 0.59, 31.48], [-7.0, -1.1, 31.16], [-6.24, -2.58, 31.02], [-4.33, 2.32, 30.28], [-3.59, 4.91, 30.26]], "largest_force_eV_per_A": 0.073}, "run_times": ["structure search with the learned potential PET-MAD and D3 (125 atoms): 214 s on 16 vCPUs (AMD EPYC).", "r²SCAN+rVV10 potentials and edges of a bulk crystal in our DFT code (5 atoms): 6 s on 16 vCPUs (AMD EPYC).", "HSE06 band edges of a bulk crystal in our DFT code (5 atoms): 12 s on 16 vCPUs (AMD EPYC).", "r²SCAN+rVV10 relaxation of a slab in our DFT code, 3 runs (45 to 125 atoms): 27 to 264 s each on 16 vCPUs (Intel Xeon).", "r²SCAN+rVV10 single point of a slab in our DFT code, 3 runs (45 to 125 atoms): 95 to 658 s each on 16 vCPUs (Intel Xeon)."]}